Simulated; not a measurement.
{"series": "Guests in HfB₂, on the B site", "what_changes": "the guest", "about": "These values are gathered from the members' own records, and the series may have further members that aren't given here. A pair of members is compared in the methods that have both. The methods disagree on it if two put it in opposite orders, each by more than any stated margin, and it's otherwise too close to tell if one is within that margin. Signs are counted likewise. A percentage is null where the mean size is within the margin. Agreement between methods doesn't show that they're right.", "quantities": [{"quantity": "the solution energy from the guest's element, with the replaced atom going to its own pure element, in eV", "methods_and_checks": ["Calculated in the DFT code at 0 K, at r²SCAN's structures, which began from a learned potential's search. The other methods are single points. These solution energies haven't been checked against measurements."], "members": [{"member": "Be", "note": "Its own record lists a doubt.", "r²SCAN": 0.71, "PBEsol": 0.84, "RPBE": 0.67, "optB86b-vdW": 0.75}, {"member": "Al", "note": "Its own record lists a doubt.", "r²SCAN": 3.88, "PBEsol": 3.96, "RPBE": 3.75, "optB86b-vdW": 3.8}, {"member": "Si", "note": "Its own record lists a doubt.", "r²SCAN": 2.82, "PBEsol": 2.66, "RPBE": 2.69, "optB86b-vdW": 2.74}, {"member": "Mn", "note": "Its own record lists a doubt.", "r²SCAN": 5.13, "PBEsol": 5.14, "RPBE": 4.82, "optB86b-vdW": 4.98}, {"member": "Fe", "note": "Its own record lists a doubt.", "r²SCAN": 4.34, "PBEsol": 4.01, "RPBE": 3.88, "optB86b-vdW": 3.93}, {"member": "Co", "note": "Its own record lists a doubt.", "r²SCAN": 2.84, "PBEsol": 2.74, "RPBE": 2.62, "optB86b-vdW": 2.69}, {"member": "Ni", "note": "Its own record lists a doubt.", "r²SCAN": 1.8, "PBEsol": 1.92, "RPBE": 1.82, "optB86b-vdW": 1.89}, {"member": "Cu", "note": "Its own record lists a doubt.", "r²SCAN": 2.4, "PBEsol": 2.51, "RPBE": 2.46, "optB86b-vdW": 2.51}, {"member": "Zn", "note": "Its own record lists a doubt.", "r²SCAN": 3.05, "PBEsol": 3.13, "RPBE": 3.17, "optB86b-vdW": 3.13}, {"member": "Ga", "note": "Its own record lists a doubt.", "r²SCAN": 3.34, "PBEsol": 3.35, "RPBE": 3.44, "optB86b-vdW": 3.39}, {"member": "Ge", "note": "Its own record lists a doubt.", "r²SCAN": 4.03, "PBEsol": 3.85, "RPBE": 4.0, "optB86b-vdW": 3.93}, {"member": "Ru", "note": "Its own record lists a doubt.", "r²SCAN": 6.09, "PBEsol": 6.29, "RPBE": 5.8, "optB86b-vdW": 6.1}, {"member": "Rh", "note": "Its own record lists a doubt.", "r²SCAN": 4.36, "PBEsol": 4.56, "RPBE": 4.2, "optB86b-vdW": 4.45}, {"member": "Pd", "note": "Its own record lists a doubt.", "r²SCAN": 4.21, "PBEsol": 4.24, "RPBE": 4.06, "optB86b-vdW": 4.21}, {"member": "Ag", "note": "Its own record lists a doubt.", "r²SCAN": 6.03, "PBEsol": 5.86, "RPBE": 5.86, "optB86b-vdW": 5.88}, {"member": "Cd", "note": "Its own record lists a doubt.", "r²SCAN": 7.07, "PBEsol": 6.89, "RPBE": 6.99, "optB86b-vdW": 6.89}, {"member": "Sn", "note": "Its own record lists a doubt.", "r²SCAN": 8.12, "PBEsol": 7.93, "RPBE": 7.95, "optB86b-vdW": 7.93}, {"member": "Sb", "note": "Its own record lists a doubt.", "r²SCAN": 9.08, "PBEsol": 8.74, "RPBE": 8.79, "optB86b-vdW": 8.79}, {"member": "Os", "note": "Its own record lists a doubt.", "r²SCAN": 6.91, "PBEsol": 7.15, "RPBE": 6.58, "optB86b-vdW": 6.9}, {"member": "Ir", "note": "Its own record lists a doubt.", "r²SCAN": 4.76, "PBEsol": 5.07, "RPBE": 4.57, "optB86b-vdW": 4.89}, {"member": "Pt", "note": "Its own record lists a doubt.", "r²SCAN": 3.9, "PBEsol": 4.12, "RPBE": 3.78, "optB86b-vdW": 4.03}, {"member": "Bi", "note": "Its own record lists a doubt.", "r²SCAN": 11.77, "PBEsol": 11.36, "RPBE": 11.43, "optB86b-vdW": 11.38}], "agreement": {"margin": 0.05, "PBEsol against r²SCAN": {"on_each_member's_sign": {"agree": 22, "disagree": 0}, "on_each_pair's_order": {"agree": 222, "disagree": 5, "too_close_to_tell": 4}, "mean_difference": -0.0145, "mean_absolute_difference_as_percent_of_the_mean_size": 3.6, "mean_absolute_difference_in_changes_between_members_as_percent_of_their_mean_size": 8.4}, "RPBE against r²SCAN": {"on_each_member's_sign": {"agree": 22, "disagree": 0}, "on_each_pair's_order": {"agree": 225, "disagree": 3, "too_close_to_tell": 3}, "mean_difference": -0.15, "mean_absolute_difference_as_percent_of_the_mean_size": 3.7, "mean_absolute_difference_in_changes_between_members_as_percent_of_their_mean_size": 6.1}, "optB86b-vdW against r²SCAN": {"on_each_member's_sign": {"agree": 22, "disagree": 0}, "on_each_pair's_order": {"agree": 223, "disagree": 3, "too_close_to_tell": 5}, "mean_difference": -0.0659, "mean_absolute_difference_as_percent_of_the_mean_size": 2.7, "mean_absolute_difference_in_changes_between_members_as_percent_of_their_mean_size": 6.4}}}]}